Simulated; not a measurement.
{"formula": "Cs3PdH7", "space_group": "P4/mbm", "property": "effective masses", "method": {"name": "r²SCAN without spin–orbit coupling or phonons, as the bare bands' conductivity masses, averaged over each edge's carriers at 300 K", "program": "The DFT code and BoltzTraP2 26.3.1", "known_error": "In our tests against HSE06 with spin–orbit coupling, r²SCAN's mean masses were 8% off for the electrons of 12 semiconductors and 13% off for the holes of nine, which were mostly too light."}, "notes": ["A carrier's mass is the harmonic mean over directions.", "The distance to the next band is the least at one k-point, among the states within 0.1 eV of the edge.", "The remaining notes are on the crystal's structure and ground state.", "The gap in r²SCAN is typically 20 to 30% too narrow, by our tests."], "structure": {"cell": {"a": 8.391, "c": 6.241}, "sites": [["Cs", "2a", 0, 0, 0], ["Cs", "4h", 0.1913, 0.6913, 0.5], ["Pd", "2d", 0, 0.5, 0], ["H", "2b", 0, 0, 0.5], ["H", "4g", 0.1372, 0.6372, 0], ["H", "8k", 0.4022, 0.9022, 0.1837]], "relaxed_in": "r²SCAN", "starting_structure": "a guess, made by putting other elements into another crystal's structure, and relaxing or resizing it with learned potentials"}, "values": {"electron_mass_mₑ": 0.73, "electron_masses_by_direction_mₑ": {"in the ab plane": 0.55, "along c": 2.3}, "electron_density_of_states_mass_mₑ": 0.84, "effective_density_of_conduction_states_at_300_K_per_cm3": 1.9e+19, "conduction_bottom_at": "Γ", "distance_to_the_next_conduction_band_eV": 0.33, "hole_mass_mₑ": 0.82, "hole_masses_by_direction_mₑ": {"in the ab plane": 0.84, "along c": 0.79}, "hole_density_of_states_mass_mₑ": 0.79, "effective_density_of_valence_states_at_300_K_per_cm3": 1.8e+19, "valence_top_at": "Z", "distance_to_the_next_valence_band_eV": 0.71}, "ground_state": {"method": "r²SCAN", "program": "dft", "energy_above_hull_meV_per_atom": 3, "magnetic_order": "none"}, "run_times": {"this_property": ["r²SCAN single point with band energies, 5 runs (22 atoms, 24 k-points): from 10 s (bands at 24 k-points) to 30 s (bands at 320 k-points) on 16 vCPUs, summing to 99 s.", "BoltzTraP2, band interpolation and Boltzmann transport (22 atoms, 5 bands, 230 irreducible k-points): 3 s on 4 vCPUs (AMD EPYC).", "Together these used 27 vCPU-minutes."]}}